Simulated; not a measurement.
{"film": "amorphous In–Zn oxide (In:Zn = 2:1)", "defect": "one F in place of an O", "series": "F atoms in place of O in amorphous In–Zn oxide (In:Zn = 2:1), from site to site", "method": "Plane-wave PAW DFT in our DFT code, at the one k-point (¼, ¼, ¼) and at the film's own fixed lattice. r²SCAN found the structures, with the middle of a smooth cutoff at 330 eV in the searches and then at 540 eV. HSE06, DD-PBE0 and HISS are single points at those structures, at 510 eV. DD-PBE0 has 1/ε∞ = 0.246 of exact exchange, by the film's calculated ε∞, and HISS is a double range-separated hybrid. An even number of electrons was relaxed without spin, and then tested for a lower magnetic state in r²SCAN, but not in the hybrids. \"HSE06, relaxed\" is no single point, but has each structure converged again in HSE06. At each charge DFT relaxed starting structures about the site. Where a first round of those gave a form of the wanted sort, with an even number of electrons, a learned potential proposed more. The lowest form of that sort was taken, which needn't be the lowest in the cell. Where hops were searched, it then settled, step by step, into any lower minimum that it reaches with its charge kept, either over less than 0.2 eV or, if that minimum is no hop away, by a way no higher than its lowest hop. The film wasn't annealed about it. At +1 it's the ion F⁻ at the chosen O's site, or within 2.5 Å of it. At −1, r²SCAN searched for a form that traps two further electrons on metals, of which one lies within 4.2 Å of that site or of the ion. Where there is none, or the level (+1/−1) lies over the conduction edge, it's a shallow donor as far as this search shows, and any such trap is at most metastable. Its starts had the ion at or beside its site, so that form and level are for an ion that has had no time to diffuse away. Parting into a neutral vacancy and a distant ion is often lower, and is estimated apart, where both were calculated. That adds the vacancy's formation energy to that of the added ion that is its cell's lowest in r²SCAN, with no interaction or barrier. Charge 0 wasn't searched, since all three traps of one electron that we tested gave it to the band in a larger cell. A hop moves the defect by over 1.5 Å, or changes which anions are bonded to each other. It keeps its charge all the way, and in r²SCAN has a barrier back of at least 0.15 eV. Ways on which the charge leaves for a band weren't aimed at, and don't count. A move of under 2.5 Å counts only if the ion both loses a metal and gains one. Changing places with an O was hardly searched. A hop may only cross the void that it's in, and leaving that can take several times as much, so the lowest doesn't show how mobile it is. Its hops were aimed at places between the film's atoms. Most leave its own site vacant, though an O may move in. Those by way of a second vacancy, which may be far lower, weren't searched. A hop's barrier is r²SCAN's highest saddle over the start, with no zero-point energy or correction for images. Where it has several, those within 0.1 eV of that one were tested too, and some lower ones, as where its prefactor is large. Its rate adds the waiting time over any of them that lengthens the wait by a quarter or more in some method. An untested one may still be the slowest. A rate is along that one way, and counts no time in any minimum but the start. A hop's end may fall further. A single hop may be undone, so these aren't the activation energies of diffusion. Climbing-image nudged elastic bands (NEBs) ran towards the likeliest neighbouring minima. A saddle was sought at each hump, and any that converged was relaxed down both sides, until saddles, or NEBs with no hump, joined the two ends, or a few rounds had run. The lowest hops found are given, with each sort of end in turn. Rates are from harmonic transition-state theory with quantum modes and no thermal expansion, times Skodje and Truhlar's tunnelling factor for a parabolic barrier. A prefactor is one saddle's rate divided by exp(−barrier/kT), so it includes the zero-point energy, which the barrier leaves out. Every method's rate has r²SCAN's prefactor, in which any other mode within 15 cm⁻¹ of zero counts as 15. The modes are the whole cell's, at the lower cutoff. Structures and charges are r²SCAN's. A way that was still unjoined after a few rounds of NEBs was dropped, unless those put it under every joined hop, in which case more were run. In, Ga and Zn count as bonded to O, F or N within 2.65, 2.35 and 2.5 Å, and to Cl within 0.35 more. Two anions are bonded within 2.1 Å, or 2.3 with Cl. A metal's count of O leaves out an added O₂. Its bond to O is broken or made if it passes that length by 0.15 Å on both sides.", "film's_making": "The film is modelled by 8 cubic, periodic and stoichiometric cells of 168 atoms, with no surface and no hydrogen of their own. A learned potential cooled each from a melt, at 30 K/ps from 1,900 to 700 K, at no pressure. Most compositions were cooled more slowly, but those like this one then tend to crystallise. r²SCAN relaxed the cells to zero pressure, though a cube keeps a shear stress of about 1 GPa, and aged them: it put a vacancy (neutral, and +2) or a proton at each O, or a hydride beside each metal atom, relaxed, undid that and relaxed again, and kept any form that was over 0.04 eV lower with no O–O or metal–metal bond. A wider search can still find lower ones. A sputtered or ALD film isn't made so, and its structure may differ.", "known_errors": "At 14 sites of seven such defects in two compositions, r²SCAN's search was repeated with about twice the starts and paths. Two, of F and Cl in an O's place, found lower starts and hadn't ended. Of the others' 14 lowest barriers, eight stayed within 0.05 eV, and six fell, by 3 to 23%, so a lower hop is often missed. Converged again in cells four times as large, in r²SCAN at the lower cutoff, 13 barriers moved by 0.06 eV (root mean square; 4% of their mean), and one of them by about 20%. Another, which moves 26 atoms, didn't converge there. At the same structures, 94 r²SCAN barriers, none of them O₂'s, differed in VASP by 0.05 eV (root mean square; 4% of their mean), and the oxide ion's by 9%. Against the RPA at the same structures, 131 barriers of F, Cl, N₂ and the oxide ion differed by 8% in r²SCAN, 4% in HSE06, 5% in DD-PBE0 and 14% in HISS (root mean squares, over their mean of 1.3 eV). These defects' prefactors weren't tested, and nor was the harmonic approximation.", "lab_check": "We know of no measured barrier or rate that is surely this defect's, so these values are unchecked.", "cell": {"atoms": "In48 Zn24 O96", "side_Å": 13.0, "film's_density_g/cm³": 6.48}, "site": "cell 2, site 93 (In4), an O that was chosen at random, apart from its cell's others", "charges": [{"charge": "+1", "start": {"it_is": "a fluoride ion", "its_anions": [{"atom": "F", "its_metals_(and_how_many_O_each_has)": "In at 2.19 Å (5 O), In at 2.30 Å (4 O), In at 2.33 Å (5 O)", "Bader_charge_e": -0.8}]}, "search": "18 relaxations at neighbouring places, 14 NEBs and 14 saddles, some of which may be the same", "hops": [{"hop": "F moves to another place", "its_move_Å": 3.42, "its_metals": {"kept": "none", "lost": "In3", "gained": "In3"}, "from_its_site_at_the_start_and_the_end_Å": [0.1, 3.3], "an_O_ends_within_1_Å_of_where_it_was": false, "saddles_on_the_way": 1, "film's_change": {"furthest_move": "F by 3.42 Å", "move_over_0.5_Å": "1 F, 4 O and 2 In", "bonds_broken": "3 In–O and 1 Zn–O", "bonds_made": "2 In–O"}, "saddle": {"its_unstable_mode_moves_most": "F", "its_anions": [{"atom": "F", "its_metals_(and_how_many_O_each_has)": "In at 2.07 Å (5 O), In at 2.14 Å (4 O), In at 2.60 Å (5 O)", "Bader_charge_e": -0.79}], "atoms_within_3.5_Å_of_the_moving_F_xyz": "F 0.00 0.00 0.00; In -0.01 0.51 2.01; In 1.53 -1.47 -0.24; O -0.85 1.37 -1.65; O 1.08 -1.29 1.77; O 0.65 -1.10 -2.20; In -1.45 -0.81 -2.01; O -2.62 -0.24 -0.39; In 0.87 2.34 -1.06; O 1.18 2.32 1.05; O -1.58 1.94 1.78; In -2.44 1.86 -0.29; O 2.56 1.40 -1.84", "imaginary_wavenumber_cm⁻¹": 111}, "end": {"it_is": "a fluoride ion", "its_anions": [{"atom": "F", "its_metals_(and_how_many_O_each_has)": "In at 2.21 Å (5 O), In at 2.23 Å (4 O), In at 2.54 Å (4 O)", "Bader_charge_e": -0.81}]}, "end_over_the_start_eV": {"r²SCAN": 0.51, "HSE06": 0.46, "DD-PBE0": 0.46, "HISS": 0.38, "HSE06, relaxed": 0.45}, "barrier_eV": {"r²SCAN": 1.19, "HSE06": 1.08, "DD-PBE0": 1.09, "HISS": 0.95, "HSE06, relaxed": 1.08}, "barrier's_range_across_methods": {"eV": 0.24, "percent_of_their_mean": 22}, "zero-point_change_eV": 0.05, "rates": {"100 °C": {"prefactor_THz": 0.77, "log10_of_the_rate_per_second": {"r²SCAN": -4.2, "HSE06": -2.8, "DD-PBE0": -2.8, "HISS": -0.9, "HSE06, relaxed": -2.7}, "range_in_decades": 3.3}, "250 °C": {"prefactor_THz": 1.0, "log10_of_the_rate_per_second": {"r²SCAN": 0.5, "HSE06": 1.6, "DD-PBE0": 1.5, "HISS": 2.9, "HSE06, relaxed": 1.6}, "range_in_decades": 2.3}, "400 °C": {"prefactor_THz": 1.1, "log10_of_the_rate_per_second": {"r²SCAN": 3.1, "HSE06": 3.9, "DD-PBE0": 3.9, "HISS": 4.9, "HSE06, relaxed": 4.0}, "range_in_decades": 1.8}}}], "barriers_of_the_other_hops_that_were_found,_in_r²SCAN_at_the_lower_cutoff_eV": [1.42, 2.12, 2.3], "notes": ["r²SCAN's search also met a minimum 0.20 eV under the start, with the defect 3.5 Å away and 7 of the atoms moved by over 0.5 Å."]}], "note_on_the_runs": "A run of rough relaxations has up to four, with the time of all and the steps of the longest.", "run_times": ["rough r²SCAN relaxations of a search, in our DFT code, 5 runs (168 atoms): 382 to 1,355 s each on 4 vCPUs (AMD EPYC, Intel Xeon).", "rough r²SCAN bands, with their saddles and descents, in our DFT code, 14 runs (168 atoms): 269 to 4,096 s each on 4 vCPUs (AMD EPYC, Intel Xeon).", "r²SCAN saddle search and single point, in our DFT code (168 atoms): 335 s on 8 vCPUs (Intel Xeon).", "single points in HSE06, DD-PBE0, HISS, with the search for lower states, in our DFT code, 2 runs (168 atoms): 40 to 42 s each on one H100.", "HSE06 saddle search and single point, in our DFT code (168 atoms): 34 s on one H100.", "r²SCAN relaxation and single point, in our DFT code (168 atoms): 442 s on 8 vCPUs (Intel Xeon).", "HSE06 relaxation and single point, in our DFT code (168 atoms): 22 s on one H100.", "the whole cell's rough r²SCAN force constants, by finite differences, in our DFT code, 2 runs (168 atoms): 218 to 223 s each on one H100."]}